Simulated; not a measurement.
{"formula": "CaRh2Ga", "space_group": "P6_3/mmc", "property": "Bader charges", "method": {"name": "r²SCAN, with Bader's analysis of the density", "program": "our DFT code", "known_error": "In our tests on over 100 crystals, our DFT code's and VASP's mean charges of an element differed by 0.01 e in the median, and by about 0.3 e at most, in perchlorates, where our DFT code's match a calculation with all the electrons."}, "notes": ["Sites are numbered by element in the order of the structure's list, and are given only where an element's atoms differ by 0.05 e or more.", "A Bader charge is not an oxidation state: in a salt it's usually smaller, and in an alloy it also counts how the atoms share the space.", "Our own script averages the atoms' charges, and gives any maximum of the density on a bond between two like atoms of a non-metal or metalloid to those atoms.", "Electrons between the atoms, as in an electride, count as an atom's unless the density has a maximum there."], "structure": {"cell": {"a": 5.533, "c": 15.703}, "sites": [["Ca", "2c", "1/3", "2/3", 0.25], ["Ca", "4f", "1/3", "2/3", 0.0414], ["Rh", "12k", 0.1674, 0.3348, 0.6277], ["Ga", "2a", 0, 0, 0], ["Ga", "2b", 0, 0, 0.25], ["Ga", "2d", "1/3", "2/3", 0.75]], "relaxed_in": "r²SCAN", "starting_structure": "a guess, made by putting other elements into another crystal's structure, and relaxing or resizing it with learned potentials"}, "values": {"mean_charges_e": {"Ca": 1.36, "Rh": -0.84, "Ga": 0.31}, "charges_of_unlike_sites_e": {"Ca1": 1.41, "Ca2": 1.34, "Ga1": 0.13, "Ga2": 0.47, "Ga3": 0.34}, "mean_basin_volumes_Å3": {"Ca": 13.2, "Rh": 21.1, "Ga": 14.0}}, "ground_state": {"method": "r²SCAN", "program": "our DFT code", "energy_above_hull_meV_per_atom": 0, "magnetic_order": "none"}, "run_times": {"this_property": ["Our DFT code, r²SCAN single point with Bader charges (24 atoms, 324 k-points): 61 s on 16 vCPUs (Intel Xeon)."]}}